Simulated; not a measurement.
{"series": "Adsorption of HfCp(NMe2)3 on H-ended (100) faces", "what_changes": "the semiconductor", "about": "These values are gathered from the members' own records, and the series may have further members that aren't given here. A pair of members is compared in the methods that have both. The methods disagree on it if two put it in opposite orders, each by more than any stated margin, and it's otherwise too close to tell if one is within that margin. Signs are counted likewise. A percentage is null where the mean size is within the margin. Agreement between methods doesn't show that they're right.", "quantities": [{"quantity": "adsorption energy, in eV", "methods_and_checks": ["Plane-wave PAW DFT, with one adsorbate in a periodic slab's cell. A learned potential proposed the poses, r²SCAN+rVV10 relaxed the best, and the other functionals took its lowest structure, which they relaxed again on metals and left as it was elsewhere, so another form may be lower in them. Each value is for the lowest structure found in which the adsorbate stays whole, counted from the clean slab and the free adsorbate, and is negative for binding. A member that reacted in every start, or in effect in its lowest structure, is missing. Reactions weren't searched for and no barrier was calculated, so a member with no remark on a lower product may be only metastable too. Members can also differ in their cell, as each one's coverage shows, and unlike surfaces in their slab's thickness and in how fully they're ended."], "members": [{"member": "diamond(100)-(2×1), with one H on each dimer atom", "note": "1.0 per nm²; no bond to the surface; without the slab its periodic images attract it by 0.07 eV in r²SCAN+rVV10; its class is unchecked against measurements", "r²SCAN+rVV10": -0.78, "rev-vdW-DF2": -0.64, "RPBE-D3": -0.72, "HSE06-D3": -0.78, "ωB97M-V": -0.96}, {"member": "Si(100)-(2×1), with one H on each dimer atom", "note": "0.8 per nm²; no bond to the surface; its class is unchecked against measurements", "r²SCAN+rVV10": -0.65, "rev-vdW-DF2": -0.62, "RPBE-D3": -0.62, "HSE06-D3": -0.79, "ωB97M-V": -0.79}, {"member": "Si₀.₅Ge₀.₅(100)-(2×1), with one H on each dimer atom", "note": "0.8 per nm²; no bond to the surface; its class is unchecked against measurements", "r²SCAN+rVV10": -0.67, "rev-vdW-DF2": -0.62, "RPBE-D3": -0.64, "HSE06-D3": -0.82, "ωB97M-V": -0.81}, {"member": "Ge(100)-(2×1), with one H on each dimer atom", "note": "0.8 per nm²; no bond to the surface; its class is unchecked against measurements", "r²SCAN+rVV10": -0.7, "rev-vdW-DF2": -0.61, "RPBE-D3": -0.63, "HSE06-D3": -0.87, "ωB97M-V": -0.82}], "agreement": {"margin": 0.05, "all methods": {"on_each_member's_sign": {"agree": 4, "disagree": 0}, "on_each_pair's_order": {"agree": 0, "disagree": 1, "too_close_to_tell": 5}}, "rev-vdW-DF2 against r²SCAN+rVV10": {"on_each_member's_sign": {"agree": 4, "disagree": 0}, "on_each_pair's_order": {"agree": 0, "disagree": 0, "too_close_to_tell": 6}, "mean_difference": 0.0775, "mean_absolute_difference_as_percent_of_the_mean_size": 11.1, "mean_absolute_difference_in_changes_between_members_as_percent_of_their_mean_size": 88.1}, "RPBE-D3 against r²SCAN+rVV10": {"on_each_member's_sign": {"agree": 4, "disagree": 0}, "on_each_pair's_order": {"agree": 3, "disagree": 0, "too_close_to_tell": 3}, "mean_difference": 0.0475, "mean_absolute_difference_as_percent_of_the_mean_size": 6.8, "mean_absolute_difference_in_changes_between_members_as_percent_of_their_mean_size": 35.7}, "HSE06-D3 against r²SCAN+rVV10": {"on_each_member's_sign": {"agree": 4, "disagree": 0}, "on_each_pair's_order": {"agree": 0, "disagree": 1, "too_close_to_tell": 5}, "mean_difference": -0.115, "mean_absolute_difference_as_percent_of_the_mean_size": 16.4, "mean_absolute_difference_in_changes_between_members_as_percent_of_their_mean_size": 123.8}, "ωB97M-V against r²SCAN+rVV10": {"on_each_member's_sign": {"agree": 4, "disagree": 0}, "on_each_pair's_order": {"agree": 3, "disagree": 0, "too_close_to_tell": 3}, "mean_difference": -0.145, "mean_absolute_difference_as_percent_of_the_mean_size": 20.7, "mean_absolute_difference_in_changes_between_members_as_percent_of_their_mean_size": 42.9}}}]}